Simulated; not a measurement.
{"reaction": "Pt(CH3)2(CO)2 + CH3OH → PtH(CH3O)(CH3)2(CO)2", "what": "Oxidative addition in the gas: the metal inserts into the O–H bond of CH3OH.", "about": "One reaction of two uncharged molecules in the gas. The first is a precursor for atomic layer or chemical vapour deposition, a fragment of one or the product of its earlier exchanges, and the other a co-reactant, etchant, by-product or radical that it may meet. Such reactions run where doses overlap, and are only analogues of those on a surface. The reaction was listed by rule, so the same pair may react faster in another way, and its molecules may never have been made. Each is taken as a monomer, though some, such as BH3 and many of Al's, dimerise. Formulas show which atoms are joined, and no multiple bonds.", "method": {"program": "PySCF 2.15.1, in Gaussian basis sets with density fitting. Elements beyond Kr have scalar-relativistic core potentials, and lighter ones no relativity.", "search": "The learned potential OrbMol-v2 searched each molecule's shapes, conformers and spins. It sought the path from random guesses with the bonds half made, and by drawing the free molecules together, and followed each saddle down on both sides. Isomers of one complex are taken to interconvert freely.", "structures": "The lowest few forms of each molecule and the lowest path's saddles were relaxed in ωB97X-D3(BJ), in def2-TZVP with def2-SVP on C and H. So were that path's intermediates, and the reactants' complex and the deepest one where the potential binds them by over 34 kJ/mol, in one whole spin. That functional also gave the harmonic vibrations (by finite differences), the dipoles, the Mayer bond orders and the Hirshfeld charges, whose free atoms are spherical, spin-restricted Hartree–Fock ones.", "energies": "Single points on those structures in def2-TZVPD, with no counterpoise correction. ωB97M-V is the main method, and each molecule has the spin that is lowest in it. Open shells are unrestricted, and so is a singlet saddle, pair's complex or molecule with a partly filled d shell, where ωB97X-D3(BJ) finds that lower. Those states were tested for stability only in that functional, from which the others start. The d⁰ molecules of Cr, Ru and Os were tested too, unless a doubt says otherwise, but are taken as open shells only where all four functionals prefer that by 8 kJ/mol or more, since exact exchange favours it. Other singlet molecules are restricted and untested. r²SCAN has no exact exchange, and usually puts barriers too low. Spin–orbit coupling is left out, but for the levels of free O, OH and halogen atoms, which are from separate first-order PBE0 runs in our DFT code.", "CCSD(T)": "On restricted Hartree–Fock orbitals with a frozen core, in def2-TZVPP, plus MP2's change on going to def2-QZVPP. It isn't extrapolated to a complete basis. Transition metals' outer s and p shells, and the d shells of Ga to Br and In to I, are correlated in these valence bases with no counterpoise correction, which overbinds their saddles and complexes (by up to 26 kJ/mol, or 39%, in a few tests in MP2).", "thermal_terms": "Ideal gases at 1 bar, of rigid rotors with unscaled harmonic vibrations, each in one conformer. The entropy of modes under about 100 cm⁻¹ is damped by Grimme's formula. All the methods share these terms.", "rates": "Transition-state theory from the free reactants over each saddle, with Eckart's tunnelling. That is in series with their meeting, as hard spheres 5 Å across, and with the products' parting, by detailed balance with such a meeting (or for a single product, with its falling apart at kT/h). They're forward rates, in the limit of high pressure, with any complex in a steady state. An error of 10 kJ/mol changes one eightfold at 300 °C. The shared entropies' error can be tenfold too, and isn't in the spread."}, "known_errors": ["Against measurements on small molecules, ωB97M-V missed three of our five marks. Its reaction enthalpies are off by 7 kJ/mol on average (8%) in 27 cases with no transition metal, which passed, and by 20 (24%) in 14 with one, which missed. Its 16 rates of abstraction are off threefold on average, which passed. Its 12 other rates are off twentyfold, and their changes between like cases by 106%, which missed. The worst are its only two of transition metals: Ti(NMe2)4 with NH3 is ten million times too slow, for no known reason, and Fe(CO)4 with H2, which changes spin, 20,000 times too fast. Its 20 activation energies are off by 7 kJ/mol (42%), which missed. In that order CCSD(T), which lacks that Ti case, is off by 6%, 16%, elevenfold, eightfold and 21%. Four more cases have no calculated rate. Nearly all the rates are of silanes and germanes, and none is of Mo, W, Ru, Rh or Ir, nor of an exchange between centres, a silylation, an addition to an oxo or a transfer of O.", "In 47 random cases with a rate, most of them small, a separate search from other random starts gave one over ten times higher in 1 (2%), by 300,000 times, and over ten times lower in 2.", "DFT refines only the potential's lowest saddle for a stage, unless that fails. "], "molecules": {"Pt(CH3)2(CO)2": {"spin": "singlet", "charges_e": ["Pt +0.27"], "dipole_D": 1.46, "symmetry_number": 2}, "CH3OH": {"spin": "singlet", "reacting_bonds": ["O–H 0.96 Å, order 0.98"], "charges_e": ["O -0.26"], "dipole_D": 1.78, "symmetry_number": 1}, "PtH(CH3O)(CH3)2(CO)2": {"search": "This form is from a further search, which made its ligands change places. It's 32 kJ/mol under the first search's in ωB97M-V, from which the path was sought.", "spin": "singlet", "reacting_bonds": ["Pt–O 2.08 Å, order 0.52", "Pt–H 1.58 Å, order 0.82"], "charges_e": ["Pt +0.46"], "dipole_D": 2.98, "symmetry_number": 1}}, "the_parted_bond_in_the_product": "O–H 3.65 Å, order 0.09", "reaction_enthalpy_at_298_K_kJ_mol": {"ωB97M-V": 125.8, "PW6B95-D3(BJ)": 136.3, "PBE0-D3(BJ)": 132.2, "r²SCAN-D4": 111.4, "CCSD(T)": 114.7, "range": "24.9 kJ/mol, 20% of their mean size", "signs": "agree"}, "of_which_zero_point_kJ_mol": 0.9, "reaction_entropy_at_298_K_J_mol_K": -171.6, "ωB97M-V_reaction_free_energy_at_1_bar_kJ_mol": {"100 °C": 190.2, "200 °C": 207.6, "300 °C": 224.9, "400 °C": 242.0}, "paths": [{"whole_spin": "singlet", "tries": 192, "path": "The lowest found. A lower one may exist.", "stages": [{"saddle_between": "the reactants' complex and the product, by descents on the potential, whose saddle is like this one", "imaginary_mode_cm-1": "1277i", "enthalpy_over_the_free_reactants_at_298_K_kJ_mol": {"ωB97M-V": 280.8, "PW6B95-D3(BJ)": 281.4, "PBE0-D3(BJ)": 269.7, "r²SCAN-D4": 240.0, "CCSD(T)": 265.2, "range": "41.4 kJ/mol, 15% of their mean size", "signs": "agree"}, "of_which_zero_point_kJ_mol": -6.7, "entropy_at_298_K_J_mol_K": -173.8, "parting": ["O–H 1.51 Å, order 0.30"], "forming": ["Pt–O 2.15 Å, order 0.45", "Pt–H 1.63 Å, order 0.56"], "charge_on_the_first_reactants_atoms_e": 0.18, "structure_Å": "Pt 0.00 0.00 0.00; C 1.67 0.94 -1.04; H 1.72 0.43 -2.02; H 1.46 2.00 -1.21; H 2.65 0.85 -0.55; C -1.17 1.13 -1.30; H -0.97 2.20 -1.20; H -2.24 0.92 -1.14; H -0.87 0.78 -2.30; C -0.79 0.99 1.39; O -1.23 1.66 2.20; C 1.34 -1.01 1.10; O 2.16 -1.51 1.71; C 0.63 -2.61 -1.40; H 0.52 -3.19 -0.47; H 1.68 -2.26 -1.47; H 0.43 -3.29 -2.25; O -0.29 -1.54 -1.48; H -1.02 -1.25 -0.19"}]}], "rates": {"°C": [100, 200, 300, 400], "log10_rate_constant_cm3_per_molecule_and_s": {"ωB97M-V": [-54.3, -46.0, -40.5, -36.7], "PW6B95-D3(BJ)": [-54.3, -46.1, -40.6, -36.7], "PBE0-D3(BJ)": [-52.7, -44.8, -39.5, -35.8], "r²SCAN-D4": [-48.6, -41.5, -36.8, -33.5], "CCSD(T)": [-52.1, -44.3, -39.1, -35.4], "range": [5.7, 4.6, 3.8, 3.2]}, "ωB97M-V_log10_chance_per_collision": [-44.9, -36.7, -31.3, -27.4], "ωB97M-V_limited_at_300_°C_by": "a saddle", "ωB97M-V_tunnelling_factor_at_the_highest_saddle": [3.6, 2.1, 1.6, 1.4]}, "doubts": ["A single product has to lose its energy in collisions, so at a reactor's low pressure the rate can be far lower, or the product may fall apart in another way.", "Some of these results are doubtful; see the notes after them."], "notes_on_the_results": {"doubts": ["The product's values are for its lowest isomer, whose new ligands are 172° apart. The path may end in a higher isomer that has them side by side, and no way between the two was sought."]}, "run_times": ["search over shapes, conformers and spins, with the learned potential OrbMol-v2, 3 runs (6 to 19 atoms): 12 to 137 s each on 4 vCPUs (AMD EPYC).", "ωB97X-D3(BJ) relaxations and vibrations, and single points in four functionals, in PySCF, 2 runs (13 to 19 atoms): 477 to 2,171 s each on 8 vCPUs (AMD EPYC).", "ωB97X-D3(BJ) relaxations and vibrations, and single points in four functionals, in PySCF (6 atoms): 31 s on 4 vCPUs (AMD EPYC).", "search for a reaction's path, with the learned potential OrbMol-v2, 3 runs (19 atoms): 519 to 753 s each on 16 vCPUs (AMD EPYC).", "ωB97X-D3(BJ) saddle search and vibrations, and single points in four functionals, in PySCF (19 atoms): 1,279 s on 8 vCPUs (AMD EPYC).", "CCSD(T) in a triple-zeta basis, and MP2 in that and a quadruple-zeta one, in PySCF, 2 runs (19 atoms): 5,811 to 6,113 s each on 32 vCPUs (AMD EPYC).", "CCSD(T) in a triple-zeta basis, and MP2 in that and a quadruple-zeta one, in PySCF (13 atoms): 2,012 s on 16 vCPUs (Intel Xeon).", "CCSD(T) in a triple-zeta basis, and MP2 in that and a quadruple-zeta one, in PySCF (6 atoms): 21 s on 4 vCPUs (AMD EPYC).", "search for forms with the ligands in other places, with the learned potential OrbMol-v2 (19 atoms): 41 s on 4 vCPUs (Intel Xeon).", "ωB97X-D3(BJ) relaxations and vibrations, and single points in four functionals, in PySCF, 2 runs (19 atoms): 897 to 1,466 s each on 16 vCPUs (AMD EPYC)."]}